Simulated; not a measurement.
{"formula": "Mg3TiPt2", "space_group": "Fd-3m", "property": "plasma frequency and Fermi velocity", "method": {"name": "r²SCAN", "program": "The DFT code and BoltzTraP2 26.3.1", "known_error": "In our tests on 28 metals, its plasma frequencies missed the measured ones by 13% in the median and were mostly too high, most of all in the magnets Fe and FeSn, at 1.7 and 2.6 times the measured."}, "notes": ["BoltzTraP2 interpolated the bands from 29 irreducible k-points. The sums over the Fermi surface are at 300 K, without spin–orbit coupling. The plasma frequency is Drude's, unscreened. All electrons are taken to have one mean free path λ, which isn't calculated. Correlations that make electrons heavier are left out."], "structure": {"origin_choice": 2, "cell": {"a": 11.963}, "sites": [["Mg", "48f", 0.4308, 0.125, 0.125], ["Ti", "16c", 0, 0, 0], ["Pt", "32e", 0.2138, 0.2138, 0.2138]], "relaxed_in": "r²SCAN", "starting_structure": "a guess, made by putting other elements into another crystal's structure, and relaxing or resizing it with learned potentials"}, "values": {"plasma_frequency_eV": 2.69, "rms_fermi_velocity_1e5_m_per_s": 3.29, "resistivity_times_mean_free_path_1e-16_ohm_m2": 23.0}, "ground_state": {"method": "r²SCAN", "program": "dft", "energy_above_hull_meV_per_atom": 0, "magnetic_order": "none"}, "notes_on_the_results": {"notes": ["On their own k-mesh, these sums have 0.46 states per eV and atom at the Fermi level."]}, "run_times": {"this_property": ["r²SCAN single point with band energies, 3 runs (24 atoms, 5×5×5 k-mesh): from 5 s (bands at 16 k-points) to 30 s (bands at 320 k-points) on 16 vCPUs (AMD EPYC), summing to 42 s.", "BoltzTraP2, band interpolation and Boltzmann transport, 2 runs (24 atoms, 8 bands): 3 s (16 irreducible k-points) and 3 s (29 irreducible k-points) on 4 vCPUs (AMD EPYC).", "Together these used 12 vCPU-minutes."]}}